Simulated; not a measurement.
{"property": "local vibrational modes of a defect", "host": "α-quartz SiO₂", "formula": "SiO2", "defect": "F on a site of O paired with a vacancy of Si", "symbol": "F_O–v_Si", "charge": "-1", "space_group_of_the_host": "P3_221", "series": ["Local modes of F on a site of O paired with another defect, in α-quartz SiO₂", "Local modes of F_O–v_Si in α-quartz SiO₂, by charge", "Local modes of F_O–v_Si(-1) across hosts"], "method": "Every value is calculated by DFT, and not measured, in the plane-wave PAW program VASP 6.6.1, and is in the meta-GGA r²SCAN unless it's under another method's name. The cell has 72 sites, on the lattice of r²SCAN in our DFT code, with one mean-value k-point, a cutoff of 500 eV and the PAW files F_GW_new, O_GW_new and Si. Its charge has a uniform background, and its forces no correction for that. Each run began with a rough one in PBEsol, from neutral atoms, whose mismatch in charge can set off a BRMIX warning there. The form and spin that it starts from were the lowest at this charge in HSE06, in a search of many sites, shapes and spins in our DFT code, on an earlier build, in which this charge is stable for some Fermi levels. That leaves out states whose carrier spreads into the host's bands. Such a search misses a lower form in about 4% of cases. r²SCAN relaxed that start, and moved each light atom (F#2 and O#1) by ±0.02 Å along three axes. The other force constants began as the perfect supercell's in r²SCAN, with guessed springs for new bonds. Those that a local mode needs were then calculated, by further moves along it, until at least 95% of it lay along calculated moves. That analysis is by our own code. To compare methods, the screened hybrid HSE06 and the GGAs PBEsol and RPBE were each set to relax the defect in that cell, and to move it there along the highest of those modes, up to three (only the highest of a degenerate set), allowing for a small change in their shape. All keep that one lattice. Each method's own would change its values. There is no dispersion term, spin–orbit coupling, temperature or zero-point expansion of the lattice.", "lab_check": "For modes of heavier atoms, r²SCAN passed a check against 45 measured lines in semiconductors, with none in an oxide. It found no mode for one. Its harmonic values of the rest were 2.0% off on average and 9% at worst, and its changes between defects in one host were 8% off, with the right sign in 269 of the 270 that were over 3%. HSE06 was about 2% off, and PBEsol and RPBE 3 to 4% too low. Over both H and heavier atoms, 45 isotope shifts were 4.6% off. Most of the measured lines were read in abstracts, reviews and tables, and no mode in a gap of the host's bands was among them.", "known_error": "In 95 defects in oxides, nitrides and other crystals with wide gaps, a cell of about twice this size changed local modes by 0.5% on average and 2.6% at most, but for one that relaxed otherwise. A 2×2×2 k-mesh changed those of about 120 defects by 0.2% on average and 3% at most. Harder PAW files at 950 eV changed 115 defects' modes by 0.5% on average and 7% at most. Moving every atom changed three defects' by at most 0.2%. A mode near a band's edge can count as local in one cell and not in another, and one can be missed if it's weakly localised, above all in a gap, or if it lies mostly on a displaced neighbour. Under 1,000 cm⁻¹ HSE06's values, which come from its forces, are now and then rough. ", "definitions": "A local mode here lies outside the perfect crystal's phonon bands (over 1% above their top, or in a gap and 2.5% clear of them), and has at least 30% of its kinetic energy on the light atoms and their neighbours. The defect's other atoms may have modes of their own, which are given apart, and only where they were calculated and lie over 2% above the bands. The point group is that of the atoms within about 3 Å of the defect, to 0.05 Å. Modes that it makes degenerate are given as one, at their mean, since the cell's shape and its k-points can split them, and can lower the point group too. Wavenumbers are harmonic unless they're called anharmonic, and are for each element's commonest isotope. Whether a mode shows in infrared absorption or Raman scattering isn't calculated. A light atom's force constants and own wavenumbers are with every other atom held, along its three principal axes, and aren't lines of a spectrum. Its quartiles are those of the wavenumbers among which its kinetic energy along that axis is shared once all atoms move. Inside the host's bands these are rough, since they rest mostly on the perfect crystal's force constants, and are no sharp lines. A small v is a vacancy.", "structure_in_r²SCAN": {"shape": "One O lies between the sites, with 2 Si at 1.61 to 1.82 Å. One F lies on a 2-fold site of O, with 1 Si at 1.57 Å. A 2-fold site of O is empty, 1.43 Å from the O and 2.67 Å from the F. A 4-fold site of Si is empty, 2.87 Å from the O and 1.65 Å from the F. The two empty sites are 1.61 Å apart. Those two atoms are 3.41 Å apart. Of the host's other atoms, these have drawn together: O–O from 2.65 to 1.48 Å and Si–Si from 3.06 to 2.49 Å.", "point_group": "C1", "atoms_Å": {"O#1": "0.000 0.000 0.000", "F#2": "-1.751 -0.682 -1.647", "O#3": "1.095 -0.872 -0.478", "Si#4": "-3.181 -0.925 -2.250", "Si#5": "0.620 1.055 1.150", "O#6": "-3.470 3.805 -4.188", "O#7": "-1.916 4.754 -5.614"}, "largest_force_left_eV/Å": 0.008}, "electrons_in_r²SCAN": {"net_spin_μB": 0, "least_gap_within_one_spin_at_the_k_point_eV": 4.21, "energies_of_other_net_spins_above_it_unrelaxed_eV": {"2 μB": 3.48}}, "top_of_the_host's_phonon_bands_in_r²SCAN": "1226 cm⁻¹, from the force constants of a perfect cell of 144 sites. Those lack the long-range field of the longest longitudinal optical waves, which may lie higher, or in a gap. Without that field a gap among the optical bands can also close, and a mode in it then isn't listed.", "local_modes": [{"r²SCAN_wavenumber_cm⁻¹": 995, "degeneracy": 1, "lies": "in the gap between the host's phonon bands, from 861 to 1062 cm⁻¹", "motion": "It mainly stretches O#3–O#1.", "shares_of_its_kinetic_energy": {"O#3": 0.45, "O#1": 0.35, "Si#5": 0.05}, "moves_for_a_longest_of_1": {"O#1": "-0.29 0.65 0.52", "F#2": "-0.10 -0.02 -0.05", "O#3": "0.67 -0.36 -0.65", "Si#4": "0.06 0.03 0.03", "Si#5": "-0.19 -0.10 -0.14"}, "changes_of_bonds_with_those_moves": {"F#2–Si#4": -0.18, "O#1–O#3": 1.68, "O#1–Si#5": -0.88}, "direction_of_O#1's_move": "54° from the c axis", "isotopes_in_r²SCAN": [{"change": "¹⁸O in place of ¹⁶O at O#1", "wavenumber_cm⁻¹": 976, "shift_cm⁻¹": -18.6}, {"change": "¹⁸O in place of ¹⁶O at O#3", "wavenumber_cm⁻¹": 971, "shift_cm⁻¹": -23.6}], "by_method_cm⁻¹": {"r²SCAN": 995, "HSE06": 1064, "PBEsol": 980, "RPBE": 941}, "methods'_range_as_%_of_their_mean": 12.4}, {"r²SCAN_wavenumber_cm⁻¹": 955, "degeneracy": 1, "lies": "in the gap between the host's phonon bands, from 861 to 1062 cm⁻¹", "motion": "It mainly stretches Si#4–F#2.", "shares_of_its_kinetic_energy": {"F#2": 0.5, "Si#4": 0.4}, "moves_for_a_longest_of_1": {"O#1": "-0.10 0.07 0.02", "F#2": "0.90 0.15 0.40", "O#3": "0.11 -0.07 -0.11", "Si#4": "-0.67 -0.14 -0.28", "O#6": "0.04 0.07 0.04", "O#7": "0.04 0.00 -0.09"}, "changes_of_bonds_with_those_moves": {"F#2–Si#4": 1.74, "O#1–O#3": 0.28}, "direction_of_F#2's_move": "66° from the c axis", "isotopes_in_r²SCAN": [{"change": "³⁰Si in place of ²⁸Si at Si#4", "wavenumber_cm⁻¹": 942, "shift_cm⁻¹": -13.0}], "by_method_cm⁻¹": {"r²SCAN": 955, "HSE06": 970, "PBEsol": 937, "RPBE": 925}, "methods'_range_as_%_of_their_mean": 4.7}], "light_atoms_in_r²SCAN": [{"atom": "F#2", "neighbours_Å": {"Si#4": 1.571}, "principal_axes": [{"axis": "-0.90 -0.16 -0.41", "force_constant_eV/Å²": 39.0, "own_wavenumber_cm⁻¹": 747, "quartiles_cm⁻¹": [350, 950, 950]}, {"axis": "-0.32 0.88 0.35", "force_constant_eV/Å²": 3.39, "own_wavenumber_cm⁻¹": 220, "quartiles_cm⁻¹": [100, 150, 260]}, {"axis": "-0.31 -0.45 0.84", "force_constant_eV/Å²": 3.22, "own_wavenumber_cm⁻¹": 215, "quartiles_cm⁻¹": [120, 170, 240]}]}, {"atom": "O#1", "neighbours_Å": {"O#3": 1.479, "Si#5": 1.679}, "angle_between_them_°": 109, "principal_axes": [{"axis": "-0.05 0.73 0.69", "force_constant_eV/Å²": 33.1, "own_wavenumber_cm⁻¹": 750, "quartiles_cm⁻¹": [430, 780, 990]}, {"axis": "0.98 -0.09 0.17", "force_constant_eV/Å²": 19.3, "own_wavenumber_cm⁻¹": 573, "quartiles_cm⁻¹": [300, 550, 740]}, {"axis": "0.18 0.68 -0.71", "force_constant_eV/Å²": 4.33, "own_wavenumber_cm⁻¹": 271, "quartiles_cm⁻¹": [150, 250, 330]}]}], "bonds_by_method_Å": {"F#2–Si#4": {"r²SCAN": 1.571, "HSE06": 1.567, "PBEsol": 1.579, "RPBE": 1.587}, "O#1–O#3": {"r²SCAN": 1.479, "HSE06": 1.444, "PBEsol": 1.469, "RPBE": 1.496}}, "host_crystal": {"primitive_cell_Å": ["4.9192 0.0000 0.0000", "-2.4596 4.2602 0.0000", "0.0000 0.0000 5.4160"], "supercell_matrices": {"72 sites": [[-1, -2, -1], [1, 2, -1], [2, 0, -1]]}}, "run_times": ["r²SCAN relaxation, force constants and local modes, in VASP, in the small cell (71 atoms): 2,431 s on 16 vCPUs (AMD EPYC).", "HSE06 relaxation and displacements, in VASP, in the small cell (71 atoms): 5,530 s on 16 vCPUs (AMD EPYC).", "PBEsol relaxation and displacements, in VASP, in the small cell (71 atoms): 597 s on 16 vCPUs (AMD EPYC).", "RPBE relaxation and displacements, in VASP, in the small cell (71 atoms): 557 s on 16 vCPUs (AMD EPYC).", "r²SCAN single point at another spin, in VASP, in the small cell (71 atoms): 90 s on 16 vCPUs (Intel Xeon)."]}